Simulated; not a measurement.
{"title": "F dissolved in TiSi, between its sites and at its vacancies", "series": ["F in silicides, at vacancies", "F in silicides, between the sites", "Light impurities in TiSi, at Si vacancies", "Light impurities in TiSi, at Ti vacancies", "Light impurities in TiSi, between the sites"], "method": "Plane-wave PAW DFT in VASP 6.6.1, in a neutral periodic cell of the ideal crystal, of fixed size, with no spin–orbit coupling. The supercells have no spin, though PBEsol tested the guest's main structures for a moment. The learned potentials PET-MAD-S 1.6 and PET-OMat-S 1.0 proposed structures and shaped the optimiser's steps, and give none of the values. r²SCAN relaxed them with quicker settings: a coarse 2×2×2 k-mesh, a smearing of 0.2 eV, a cutoff of 400 eV, and softer PAW datasets, some with fewer semicore shells. Those also gave the guest's force constants, by central differences with the host held still. Its final energies are single points at 500 eV, with the recommended or harder datasets, on a 5×5×5 mesh in the coarse mesh's density (Harris's energy), extrapolated from a smearing of 0.1 eV to none. For those each structure was given any symmetry that it had within 0.1 Å, and stretched to those datasets' lattice, which was relaxed at 800 eV. r²SCAN+rVV10, PBEsol and RPBE gave single points at those structures on the coarse mesh, stretched to each one's own lattice (for r²SCAN+rVV10 only to first order, by the pressure), and take r²SCAN's correction for the mesh and its force constants. Each relaxed its own gases and elements.", "search": "Each potential relaxed the guest from starts all over the crystal and within 2.8 Å of each vacancy, and shook the lowest forms. Forms with a neighbour of another element in the vacancy, and the guest at that neighbour's site, were also sought. r²SCAN screened the unlike low ones by single points, and relaxed the likeliest. A lower form can be missed, and the guest meets no other defect or guest. Twenty random cases were searched again, harder and from another seed but with the same potentials. They gave no lower interstitial, and one trap that was 0.04 eV lower. ", "definitions": "A solution energy is that of putting one guest atom in the crystal, in the lowest form found, and is positive where that costs energy. It's static unless it has the zero-point energies, of the guest and the gas alone. At a vacancy the guest may take the empty site or lie beside it, and the removed atom joins its own pure element (diamond-cubic Si; hexagonal close-packed Ti), so those energies are lower in a crystal that is poor in that element, and the sites are not for one equilibrium. A binding energy is that gained when an interstitial guest meets a vacancy that is already there. A solubility is the guests per host atom in equilibrium with 1 bar of each named gas, for an ideal gas and guests that don't meet. Above about −2 it only says how far the guest's activity must fall for the solution to be dilute, and any compound that the guest forms with the host would cap it. Values at a temperature count the guest's own harmonic vibrations and its equivalent places, but not the host's vibrations, expansion, melting or changes of phase, which can be worth a decade or two. A relaxation volume is the defect's swelling of the crystal at a fixed shape: the rise in the cell's pressure times its volume, over the bulk modulus for an even scaling of the perfect crystal. A free crystal's can differ much where the crystal is anisotropic or its atoms shift under pressure, and a small one even in sign. The strain energy is roughly what the even swelling would release, and hasn't been taken off.", "known_errors": "We found no sound measurement for this sort of guest and host, so these values are unchecked. In tests, a still finer mesh moved solution and binding energies by up to 0.07 eV (6%) in eight cases, harder datasets at 600 eV by up to 0.04 eV (1%) in six, and a self-consistent density moved five solution energies by up to 0.03 eV (1%). Seventeen metals' vacancies were within 3% of a second program's. The fine mesh's own correction can be 0.6 eV (20 to 60%), so the other methods, which borrow it, aren't wholly independent. The cell's size wasn't tested. Relaxation volumes come from the coarse mesh, and were up to 12% off for five interstitials, and probably about 20% for copper's vacancy, though one doubtful test gave 50%.", "host": {"name": "TiSi", "structure": "FeB type", "space_group": "Pnma (62)", "r²SCAN lattice constants, Å": [6.513, 3.634, 4.994], "r²SCAN bulk modulus, under a uniform stretch with no relaxation, GPa": 155, "supercell": "96 sites, about 12 Å or more from their images", "formation energy, eV per atom": {"r²SCAN": -0.8, "r²SCAN+rVV10": -0.82, "PBEsol": -0.85, "RPBE": -0.74}, "r²SCAN mean Bader charges, e": {"Ti": 1.23, "Si": -1.23}}, "forms": {"as an interstitial": {"solution energy, eV": {"from F₂ gas": {"static": {"r²SCAN": -0.57, "r²SCAN+rVV10": -0.65, "PBEsol": -0.42, "RPBE": -0.07}, "with zero-point energies": {"r²SCAN": -0.53, "r²SCAN+rVV10": -0.61, "PBEsol": -0.39, "RPBE": -0.03}}, "from HF, leaving H₂": {"static": {"r²SCAN": 2.26, "r²SCAN+rVV10": 2.17, "PBEsol": 2.38, "RPBE": 2.63}, "with zero-point energies": {"r²SCAN": 2.21, "r²SCAN+rVV10": 2.12, "PBEsol": 2.33, "RPBE": 2.59}}}, "agreement": "r²SCAN, r²SCAN+rVV10, PBEsol and RPBE put the static solution energy from F₂ gas from -0.65 to -0.07 eV, a spread of 102% of r²SCAN's value.", "log₁₀ of the solubility in this form": {"under F₂": {"100 °C": {"r²SCAN": 2.6, "r²SCAN+rVV10": 3.7, "PBEsol": 0.6, "RPBE": -4.2}, "400 °C": {"r²SCAN": -0.7, "r²SCAN+rVV10": -0.1, "PBEsol": -1.8, "RPBE": -4.5}, "800 °C": {"r²SCAN": -2.1, "r²SCAN+rVV10": -1.7, "PBEsol": -2.8, "RPBE": -4.5}}, "under HF and H₂": {"100 °C": {"r²SCAN": -34.9, "r²SCAN+rVV10": -33.7, "PBEsol": -36.5, "RPBE": -40.0}, "400 °C": {"r²SCAN": -21.6, "r²SCAN+rVV10": -20.9, "PBEsol": -22.5, "RPBE": -24.4}, "800 °C": {"r²SCAN": -15.3, "r²SCAN+rVV10": -14.9, "PBEsol": -15.9, "RPBE": -17.1}}}, "r²SCAN's lowest form": {"form": "The guest lies 2.03 Å from the nearest site, which is one of Ti.", "guest's nearest atoms' distances, Å": {"Ti": [2.1, 2.11, 2.13, 2.13], "Si": [2.51, 2.53, 2.56, 2.56]}, "guest's Bader charge, e": -0.89, "guest's Bader volume, Å³": 8.3, "quanta of the guest's vibrations, meV": [44, 45, 49], "relaxation volume, Å³": 10.1, "strain energy of the fixed cell, eV": 0.04, "atoms around the guest (x y z from it, Å)": "Ti 2.07 0.00 0.38; Ti -1.32 0.00 1.64; Ti -0.31 1.88 -0.94; Ti -0.31 -1.88 -0.94; Si 1.19 0.00 -2.21; Si -2.29 0.00 -1.09; Si 0.61 1.89 1.61; Si 0.61 -1.89 1.61; Si 1.14 0.00 2.95; Si -2.71 1.81 0.43; Si -2.71 -1.81 0.43"}}, "at the Si vacancy": {"lone vacancy's formation energy, eV": {"r²SCAN": 2.84, "r²SCAN+rVV10": 2.94, "PBEsol": 3.0, "RPBE": 2.55}, "solution energy, with the making of the vacancy, eV": {"from F₂ gas": {"static": {"r²SCAN": -1.32, "r²SCAN+rVV10": -1.32, "PBEsol": -0.84, "RPBE": -0.85}, "with zero-point energies": {"r²SCAN": -1.3, "r²SCAN+rVV10": -1.3, "PBEsol": -0.82, "RPBE": -0.83}}, "from HF, leaving H₂": {"static": {"r²SCAN": 1.51, "r²SCAN+rVV10": 1.5, "PBEsol": 1.96, "RPBE": 1.84}, "with zero-point energies": {"r²SCAN": 1.45, "r²SCAN+rVV10": 1.44, "PBEsol": 1.9, "RPBE": 1.79}}}, "binding energy, eV": {"static": {"r²SCAN": 3.58, "r²SCAN+rVV10": 3.61, "PBEsol": 3.42, "RPBE": 3.33}, "with zero-point energies": {"r²SCAN": 3.6, "r²SCAN+rVV10": 3.63, "PBEsol": 3.44, "RPBE": 3.35}}, "agreement": "r²SCAN, r²SCAN+rVV10, PBEsol and RPBE put the static binding energy from 3.33 to 3.61 eV, a spread of 8% of r²SCAN's value.", "log₁₀ of the vacancies per host atom that would trap half of the guests": {"100 °C": {"r²SCAN": -49.2, "r²SCAN+rVV10": -49.5, "PBEsol": -47.0, "RPBE": -45.8}, "400 °C": {"r²SCAN": -27.6, "r²SCAN+rVV10": -27.8, "PBEsol": -26.4, "RPBE": -25.7}, "800 °C": {"r²SCAN": -17.6, "r²SCAN+rVV10": -17.7, "PBEsol": -16.8, "RPBE": -16.4}}, "in r²SCAN": {"form": "The guest lies 0.87 Å from the nearest site, which is one of Si. Site with no atom of its own within 0.7 Å: Si (0.9 Å from the guest).", "guest's nearest atoms' distances, Å": {"Ti": [1.96, 2.23, 2.23]}, "guest's Bader charge, e": -0.84, "guest's Bader volume, Å³": 10.4, "quanta of the guest's vibrations, meV": [24, 25, 56], "relaxation volume, Å³": -0.5, "strain energy of the fixed cell, eV": 0.0, "atoms around the guest (x y z from it, Å)": "Ti 0.99 0.00 -1.69; Ti -1.33 1.76 -0.27; Ti -1.33 -1.76 -0.27; Ti 1.91 1.84 0.96; Ti 1.91 -1.84 0.96; Si -0.48 1.76 2.28; Si -0.48 -1.76 2.28; Si -3.19 0.00 -0.17; Ti -2.35 0.00 2.25; Si -0.51 1.82 -2.71; Si -0.51 -1.82 -2.71; Si 3.31 0.00 -0.19"}}, "at the Ti vacancy": {"lone vacancy's formation energy, eV": {"r²SCAN": 3.41, "r²SCAN+rVV10": 3.51, "PBEsol": 3.43, "RPBE": 3.1}, "solution energy, with the making of the vacancy, eV": {"from F₂ gas": {"static": {"r²SCAN": 1.41, "r²SCAN+rVV10": 1.42, "PBEsol": 1.57, "RPBE": 1.61}, "with zero-point energies": {"r²SCAN": 1.43, "r²SCAN+rVV10": 1.43, "PBEsol": 1.58, "RPBE": 1.63}}, "from HF, leaving H₂": {"static": {"r²SCAN": 4.23, "r²SCAN+rVV10": 4.24, "PBEsol": 4.37, "RPBE": 4.31}, "with zero-point energies": {"r²SCAN": 4.17, "r²SCAN+rVV10": 4.17, "PBEsol": 4.3, "RPBE": 4.25}}}, "binding energy, eV": {"static": {"r²SCAN": 1.44, "r²SCAN+rVV10": 1.44, "PBEsol": 1.44, "RPBE": 1.42}, "with zero-point energies": {"r²SCAN": 1.46, "r²SCAN+rVV10": 1.46, "PBEsol": 1.46, "RPBE": 1.44}}, "agreement": "r²SCAN, r²SCAN+rVV10, PBEsol and RPBE put the static binding energy from 1.42 to 1.44 eV, a spread of 1% of r²SCAN's value.", "log₁₀ of the vacancies per host atom that would trap half of the guests": {"100 °C": {"r²SCAN": -20.2, "r²SCAN+rVV10": -20.3, "PBEsol": -20.3, "RPBE": -20.0}, "400 °C": {"r²SCAN": -11.5, "r²SCAN+rVV10": -11.6, "PBEsol": -11.6, "RPBE": -11.4}, "800 °C": {"r²SCAN": -7.5, "r²SCAN+rVV10": -7.6, "PBEsol": -7.6, "RPBE": -7.4}}, "in r²SCAN": {"form": "The guest lies 1.57 Å from the nearest site, which is one of Ti. Site with no atom of its own within 0.7 Å: Ti (1.6 Å from the guest).", "guest's nearest atoms' distances, Å": {"Ti": [2.19, 2.19, 2.2], "Si": [2.41, 2.41, 2.45]}, "guest's Bader charge, e": -0.84, "guest's Bader volume, Å³": 10.1, "quanta of the guest's vibrations, meV": [29, 31, 37], "relaxation volume, Å³": 4.2, "strain energy of the fixed cell, eV": 0.01, "atoms around the guest (x y z from it, Å)": "Ti -0.73 1.78 -1.05; Ti -0.73 -1.78 -1.05; Ti -1.68 0.00 1.42; Si 0.23 1.90 1.47; Si 0.23 -1.90 1.47; Si 0.77 0.00 -2.33; Si -2.66 0.00 -1.18; Si 0.73 0.00 2.84"}}}, "run_times": ["a perfect crystal, relaxed in r²SCAN in VASP, 4 runs (2 to 8 atoms): 74 to 1,187 s each on 32 vCPUs (AMD EPYC, Intel Xeon).", "a perfect crystal, relaxed in PBEsol in VASP, 3 runs (2 to 8 atoms): 35 to 664 s each on 32 vCPUs (AMD EPYC).", "a perfect crystal, relaxed in RPBE in VASP, 3 runs (2 to 8 atoms): 33 to 858 s each on 32 vCPUs (AMD EPYC, Intel Xeon).", "a perfect crystal, relaxed in r²SCAN+rVV10 in VASP, 3 runs (2 to 8 atoms): 77 to 810 s each on 32 vCPUs (AMD EPYC, Intel Xeon).", "a reference gas, relaxed in r²SCAN in VASP, with its vibrations, 3 runs (2 atoms): 197 to 355 s each on 16 vCPUs (AMD EPYC, Intel Xeon).", "a reference gas, relaxed in PBEsol in VASP, with its vibrations, 3 runs (2 atoms): 142 to 195 s each on 16 vCPUs (AMD EPYC, Intel Xeon).", "a reference gas, relaxed in RPBE in VASP, with its vibrations, 3 runs (2 atoms): 90 to 153 s each on 16 vCPUs (AMD EPYC).", "a reference gas, relaxed in r²SCAN+rVV10 in VASP, with its vibrations, 3 runs (2 atoms): 550 to 829 s each on 16 vCPUs (AMD EPYC).", "single points in r²SCAN and r²SCAN+rVV10 in VASP, with Bader charges by critic2, and r²SCAN's levels on the fine mesh, 8 runs (95 to 97 atoms): 2,287 to 10,948 s each on 32 vCPUs (AMD EPYC, Intel Xeon).", "a PBEsol single point in VASP, on the coarse mesh, 8 runs (95 to 97 atoms): 449 to 758 s each on 16 vCPUs (AMD EPYC, Intel Xeon).", "a RPBE single point in VASP, on the coarse mesh, 8 runs (95 to 97 atoms): 429 to 718 s each on 16 vCPUs (AMD EPYC).", "a search for forms and paths with the learned potential PET-MAD-S 1.6, which only proposes structures (97 atoms): 594 s on 8 vCPUs (Intel Xeon).", "a search for forms and paths with the learned potential PET-OMat-S 1.0, which only proposes structures (97 atoms): 369 s on 8 vCPUs (AMD EPYC).", "the choice of the next runs, with any further paths from the learned potential PET-MAD-S 1.6, 4 runs: 2 to 261 s each on 4 vCPUs (AMD EPYC).", "a r²SCAN single point in VASP, to screen a proposed structure, 28 runs (95 to 97 atoms): 337 to 888 s each on 16 vCPUs (AMD EPYC, Intel Xeon).", "a r²SCAN relaxation in VASP, with the guest's force constants, 5 runs (96 to 97 atoms): 1,064 to 1,623 s each on 32 vCPUs (AMD EPYC, Intel Xeon).", "a r²SCAN search for a saddle in VASP, with the guest's force constants and a descent to its ends, 2 runs (97 atoms): 3,708 to 5,200 s each on 32 vCPUs (AMD EPYC).", "PBEsol single points in VASP, with and without spin, 4 runs (96 to 97 atoms): 852 to 1,142 s each on 16 vCPUs (AMD EPYC, Intel Xeon).", "a search for single sites' forms with the learned potential PET-MAD-S 1.6, which only proposes structures, 2 runs (95 atoms): 378 to 454 s each on 4 vCPUs (AMD EPYC).", "a search for single sites' forms with the learned potential PET-OMat-S 1.0, which only proposes structures, 2 runs (95 atoms): 264 to 297 s each on 4 vCPUs (AMD EPYC).", "a r²SCAN relaxation in VASP, 2 runs (95 atoms): 628 to 1,103 s each on 32 vCPUs (AMD EPYC, Intel Xeon).", "a search for the guest's forms at a vacancy with the learned potential PET-MAD-S 1.6, which only proposes structures, 4 runs (96 atoms): 147 to 330 s each on 8 vCPUs (AMD EPYC, Intel Xeon).", "a search for the guest's forms at a vacancy with the learned potential PET-OMat-S 1.0, which only proposes structures, 2 runs (96 atoms): 136 to 156 s each on 8 vCPUs (AMD EPYC, Intel Xeon)."]}